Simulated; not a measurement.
{"formula": "K2Sb4O7", "space_group": "C2/c", "property": "orbital make-up of the electronic states", "method": {"name": "r²SCAN, with Löwdin's projections of the states", "program": "our DFT code", "known_error": "In our tests on 61 crystals, our DFT code and VASP agreed within 0.05 eV on a centre and 1 point on a share nine times in ten, but another choice of orbitals often changes a share by 10 to 60% of itself, and typically moves a centre by 0.1 eV, or by 0.3 for an early metal's d and 0.7 for a metal's p."}, "notes": ["Our DFT code projects the states on free atoms' orbitals, made orthogonal by Löwdin's method, and our own script averages over energy, so counts and shares are approximate.", "A shell's centre is the mean energy of the middle 80% of its filled states, over all its element's atoms, and its marks are the means around their 10% and 90% points. Its count includes its share of the bonds, so a formally empty shell has one too.", "What a shell has below the lowest energy that is counted, as in the 2s bands of N, O and F, is left out, so its count can be short.", "Energies are from the valence-band top, and states are counted down to −12 eV, or −17 for K 3p and Sb 5s. A shell may have gaps between its marks, so its centre is a mean and needn't be a level. Weight in a distant band can pull a mark far out, and the centre too.", "The shares of the highest filled and the lowest empty state are means over any states that are degenerate with them. Those within 0.3 eV can differ, since a flatter band nearby can outweigh that state.", "The rest of the states lies in shells that aren't named, such as most elements' outer s, or in no orbital, as between the atoms. Most metals' empty p shells aren't projected on, so their neighbours' counts and shares take in part of that weight.", "These states are calculated without spin–orbit coupling, which would split Sb 5p.", "The remaining notes are on the crystal's structure and ground state.", "The gap in r²SCAN is typically 20 to 30% too narrow, by our tests."], "structure": {"cell": {"a": 11.424, "b": 17.874, "c": 5.901, "beta": 118.09}, "sites": [["K", "8f", 0.1149, 0.0926, 0.1072], ["Sb", "8f", 0.1506, 0.2313, 0.6992], ["Sb", "8f", 0.1741, 0.4303, 0.2059], ["O", "4e", 0, 0.803, 0.25], ["O", "8f", 0.1534, 0.117, 0.5818], ["O", "8f", 0.2024, 0.315, -0.0097], ["O", "8f", 0.2665, 0.0058, 0.9918]], "relaxed_in": "r²SCAN", "starting_structure": "a guess, made by putting other elements into another crystal's structure, and relaxing or resizing it with learned potentials"}, "values": {"filled_shells": {"K 3p": {"electrons_per_atom": 6.0, "centre_eV": -12.43, "lower_mark_eV": -12.6, "upper_mark_eV": -12.3}, "Sb 5s": {"electrons_per_atom": 1.5, "centre_eV": -6.41, "lower_mark_eV": -9.6, "upper_mark_eV": -0.8}, "Sb 5p": {"electrons_per_atom": 1.6, "centre_eV": -3.47, "lower_mark_eV": -5.7, "upper_mark_eV": -0.8}, "O 2p": {"electrons_per_atom": 5.1, "centre_eV": -2.97, "lower_mark_eV": -6.4, "upper_mark_eV": -1.1}}, "shares_within_0.3_eV_of_the_valence_band_top_percent": {"O 2p": 52, "Sb 5p": 24, "Sb 5s": 21, "the rest": 3}, "shares_within_0.3_eV_of_the_conduction_band_bottom_percent": {"Sb 5p": 61, "O 2p": 16, "Sb 5s": 3, "the rest": 20}, "shares_of_the_highest_filled_state_percent": {"O 2p": 51, "Sb 5p": 24, "Sb 5s": 23, "the rest": 3}, "shares_of_the_lowest_empty_state_percent": {"Sb 5p": 57, "O 2p": 16, "Sb 5s": 3, "the rest": 25}}, "ground_state": {"method": "r²SCAN", "program": "our DFT code", "energy_above_hull_meV_per_atom": 19, "magnetic_order": "none"}, "notes_on_the_results": {"notes": ["The highest energy at which K 3p holds most of the states is −12.27 eV, and the next band begins 2.35 eV above that."]}, "run_times": {"this_property": ["Our DFT code, r²SCAN single point with density of states (26 atoms, 5×5×5 k-mesh, 10×10×10 k-mesh for the density of states): 3.6 min on 16 vCPUs (Intel Xeon)."]}}